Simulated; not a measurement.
{"series": "Adsorption of SiH4 on α-Al₂O₃(1-102)", "what_changes": "how the surface is ended", "about": "These values are gathered from the members' own records, and the series may have further members that aren't given here. A pair of members is compared in the methods that have both. The methods disagree on it if two put it in opposite orders, each by more than any stated margin, and it's otherwise too close to tell if one is within that margin. Signs are counted likewise. A percentage is null where the mean size is within the margin. Agreement between methods doesn't show that they're right.", "quantities": [{"quantity": "adsorption energy, in eV", "methods_and_checks": ["Plane-wave PAW DFT, with one adsorbate in a periodic slab's cell. A learned potential proposed the poses, r²SCAN+rVV10 relaxed the best, and the other functionals took its lowest structure, which they relaxed again on metals and left as it was elsewhere, so another form may be lower in them. Each value is for the lowest structure found in which the adsorbate stays whole, counted from the clean slab and the free adsorbate, and is negative for binding. A member that reacted in every start, or in effect in its lowest structure, is missing. Reactions weren't searched for and no barrier was calculated, so a member with no remark on a lower product may be only metastable too. Members can also differ in their cell, as each one's coverage shows, and unlike surfaces in their slab's thickness and in how fully they're ended."], "members": [{"member": "bare α-Al₂O₃(1-102)", "note": "0.8 per nm²; Si bonded to the surface's O at 1.70 Å; its class is unchecked against measurements", "r²SCAN+rVV10": -0.9, "rev-vdW-DF2": -0.68, "RPBE-D3": -0.62, "HSE06-D3": -1.03, "ωB97M-V": -0.81}, {"member": "fluorinated α-Al₂O₃(1-102), with 8.2 terminal F and 8.2 bridging F per nm²", "note": "0.8 per nm²; H bonded to the surface's Al at 1.76 Å, with 2 Al–O and 1 Al–F bonds of the slab opened; counted from a metastable form of the clean slab; its class is unchecked against measurements", "r²SCAN+rVV10": -0.6, "rev-vdW-DF2": -0.51, "RPBE-D3": -0.49, "HSE06-D3": -0.59, "ωB97M-V": -0.6}, {"member": "hydroxylated α-Al₂O₃(1-102), with 4.1 terminal OH and 4.1 bridging OH per nm²", "note": "0.8 per nm²; H partly bonded to the surface's Al at 1.87 Å; counted from a metastable form of the clean slab; its class is unchecked against measurements", "r²SCAN+rVV10": -0.54, "rev-vdW-DF2": -0.43, "RPBE-D3": -0.46, "HSE06-D3": -0.6, "ωB97M-V": -0.57}], "agreement": {"margin": 0.05, "all methods": {"on_each_member's_sign": {"agree": 3, "disagree": 0}, "on_each_pair's_order": {"agree": 2, "disagree": 0, "too_close_to_tell": 1}}, "rev-vdW-DF2 against r²SCAN+rVV10": {"on_each_member's_sign": {"agree": 3, "disagree": 0}, "on_each_pair's_order": {"agree": 3, "disagree": 0}, "mean_difference": 0.14, "mean_absolute_difference_as_percent_of_the_mean_size": 20.6, "mean_absolute_difference_in_changes_between_members_as_percent_of_their_mean_size": 36.1}, "RPBE-D3 against r²SCAN+rVV10": {"on_each_member's_sign": {"agree": 3, "disagree": 0}, "on_each_pair's_order": {"agree": 2, "disagree": 0, "too_close_to_tell": 1}, "mean_difference": 0.157, "mean_absolute_difference_as_percent_of_the_mean_size": 23.0, "mean_absolute_difference_in_changes_between_members_as_percent_of_their_mean_size": 55.6}, "HSE06-D3 against r²SCAN+rVV10": {"on_each_member's_sign": {"agree": 3, "disagree": 0}, "on_each_pair's_order": {"agree": 2, "disagree": 0, "too_close_to_tell": 1}, "mean_difference": -0.06, "mean_absolute_difference_as_percent_of_the_mean_size": 9.8, "mean_absolute_difference_in_changes_between_members_as_percent_of_their_mean_size": 38.9}, "ωB97M-V against r²SCAN+rVV10": {"on_each_member's_sign": {"agree": 3, "disagree": 0}, "on_each_pair's_order": {"agree": 2, "disagree": 0, "too_close_to_tell": 1}, "mean_difference": 0.02, "mean_absolute_difference_as_percent_of_the_mean_size": 5.9, "mean_absolute_difference_in_changes_between_members_as_percent_of_their_mean_size": 33.3}}}]}